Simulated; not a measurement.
{"reaction": "SiCl3(CH2CH2CH3) + Si(O)(OSiH3)3 → SiCl3(CHCH2CH3) + Si(OH)(OSiH3)3", "site": "Si(O)(OSiH3)3 stands for a non-bridging oxygen, which is an Si–O radical. The surface is silica.", "what": "Abstraction. It breaks C–H, and makes O–H.", "about": "In area-selective deposition, unwanted growth often starts at a few sites or flaws of the surface that should stay bare. This is one first reaction at such a site, of a precursor, a fragment of one, an inhibitor, a co-reactant or a by-product. The second reactant is a small molecule that stands for one site of a surface, and its other groups only cap the bonds that would go on into the solid. It's free in the gas, so it lacks the solid's stiffness, crowding and neighbouring sites, and a cap that bends round and binds can set a value or a trend. Each molecule is taken as a monomer, though some dimerise, as many of Al's do. The entropies and rates are those of two free molecules, so they don't give a chance of sticking to a surface. The reaction was listed by rule, so the same pair may react faster in another way, and its molecules may never have been made. A complex may be held by a cap, and needn't be the lowest. Formulas show which atoms were joined at the start, and no multiple bonds.", "method": {"program": "PySCF 2.15.1, in Gaussian basis sets with density fitting. Elements beyond Kr have scalar-relativistic core potentials, and lighter ones no relativity.", "search": "The learned potential OrbMol-v2 searched each molecule's shapes, conformers and spins. It sought the path from random guesses with the bonds half made, and by drawing the free molecules together, and followed each saddle down on both sides. Isomers of one complex are taken to interconvert freely.", "structures": "The lowest few forms of each molecule and the lowest path's saddles were relaxed in ωB97X-D3(BJ), in def2-TZVP with def2-SVP on C and H. So were that path's intermediates, and the reactants' complex and the deepest one where the potential binds them by over 34 kJ/mol, in one whole spin. That functional also gave the harmonic vibrations (by finite differences), the dipoles, the Mayer bond orders and the Hirshfeld charges, whose free atoms are spherical, spin-restricted Hartree–Fock ones.", "energies": "Single points on those structures in def2-TZVPD, with no counterpoise correction. ωB97M-V is the main method, and each molecule has the spin that is lowest in it. Open shells are unrestricted, and so is a singlet saddle, pair's complex or molecule with a partly filled d shell, where ωB97X-D3(BJ) finds that lower. Those states were tested for stability only in that functional, from which the others start. The d⁰ molecules of Cr, Ru and Os were tested too, unless a doubt says otherwise, but are taken as open shells only where all four functionals prefer that by 8 kJ/mol or more, since exact exchange favours it. Other singlet molecules are restricted and untested. r²SCAN has no exact exchange, and usually puts barriers too low. Spin–orbit coupling is left out, but for the levels of free O, OH and halogen atoms, which are from separate first-order PBE0 runs in our DFT code.", "CCSD(T)": "On restricted Hartree–Fock orbitals with a frozen core, in def2-TZVPP, plus MP2's change on going to def2-QZVPP. It isn't extrapolated to a complete basis. Transition metals' outer s and p shells, and the d shells of Ga to Br and In to I, are correlated in these valence bases with no counterpoise correction, which overbinds their saddles and complexes (by up to 26 kJ/mol, or 39%, in a few tests in MP2).", "thermal_terms": "Ideal gases at 1 bar, of rigid rotors with unscaled harmonic vibrations, each in one conformer. The entropy of modes under about 100 cm⁻¹ is damped by Grimme's formula. All the methods share these terms.", "rates": "Transition-state theory from the free reactants over each saddle, with Eckart's tunnelling. That is in series with their meeting, as hard spheres 5 Å across, and with the products' parting, by detailed balance with such a meeting (or for a single product, with its falling apart at kT/h). They're forward rates, in the limit of high pressure, with any complex in a steady state. An error of 10 kJ/mol changes one eightfold at 300 °C. The shared entropies' error can be tenfold too, and isn't in the spread."}, "known_errors": ["Against measurements on small molecules, ωB97M-V missed three of our five marks. Its reaction enthalpies are off by 7 kJ/mol on average (8%) in 27 cases with no transition metal, which passed, and by 20 (24%) in 14 with one, which missed. Its 16 rates of abstraction are off threefold on average, which passed. Its 12 other rates are off twentyfold, and their changes between like cases by 106%, which missed. The worst are its only two of transition metals: Ti(NMe2)4 with NH3 is ten million times too slow, for no known reason, and Fe(CO)4 with H2, which changes spin, 20,000 times too fast. Its 20 activation energies are off by 7 kJ/mol (42%), which missed. In that order CCSD(T), which lacks that Ti case, is off by 6%, 16%, elevenfold, eightfold and 21%. Four more cases have no calculated rate. Nearly all the rates are of silanes and germanes, and none is of Mo, W, Ru, Rh or Ir, nor of an exchange between centres, a silylation, an addition to an oxo or a transfer of O.", "In 47 random cases with a rate, most of them small, a separate search from other random starts gave one over ten times higher in 1 (2%), by 300,000 times, and over ten times lower in 2.", "DFT refines only the potential's lowest saddle for a stage, unless that fails. ", "No site's model was checked against a measurement on a surface. So a small difference between two sites may be chance."], "molecules": {"SiCl3(CH2CH2CH3)": {"spin": "singlet", "reacting_bonds": ["C–H 1.10 Å, order 0.90"], "charges_e": ["C -0.19"], "dipole_D": 2.25, "symmetry_number": 1}, "Si(O)(OSiH3)3": {"spin": "doublet", "dipole_D": 1.33, "symmetry_number": 1}, "SiCl3(CHCH2CH3)": {"spin": "doublet", "dipole_D": 2.59, "symmetry_number": 1}, "Si(OH)(OSiH3)3": {"spin": "singlet", "reacting_bonds": ["O–H 0.96 Å, order 0.93"], "charges_e": ["O -0.31"], "dipole_D": 0.85, "symmetry_number": 1}}, "reaction_enthalpy_at_298_K_kJ_mol": {"ωB97M-V": -97.6, "PW6B95-D3(BJ)": -96.0, "PBE0-D3(BJ)": -98.9, "r²SCAN-D4": -101.9, "CCSD(T)": -104.8, "range": "8.8 kJ/mol, 9% of their mean size", "signs": "agree"}, "of_which_zero_point_kJ_mol": -4.2, "reaction_entropy_at_298_K_J_mol_K": 9.3, "ωB97M-V_reaction_free_energy_at_1_bar_kJ_mol": {"100 °C": -101.3, "200 °C": -102.8, "300 °C": -104.5, "400 °C": -106.3}, "paths": [{"whole_spin": "doublet", "tries": 224, "path": "The lowest found. A lower one may exist.", "stages": [{"saddle_between": "the reactants' complex and the products' complex, by descents on the potential, whose saddle is like this one", "imaginary_mode_cm-1": "376i", "enthalpy_over_the_free_reactants_at_298_K_kJ_mol": {"ωB97M-V": -22.4, "PW6B95-D3(BJ)": -35.1, "PBE0-D3(BJ)": -36.0, "r²SCAN-D4": -42.3, "range": "19.9 kJ/mol, 59% of their mean size", "signs": "agree"}, "of_which_zero_point_kJ_mol": -5.7, "entropy_at_298_K_J_mol_K": -222.4, "parting": ["C–H 1.17 Å, order 0.73"], "forming": ["O–H 1.45 Å, order 0.22"], "charge_on_the_first_reactants_atoms_e": 0.17, "spin_on_them": 0.29, "structure_Å": "C 0.00 0.00 0.00; H 1.03 -0.13 -0.36; H -0.58 -0.89 -0.29; H -0.44 0.87 -0.51; C -0.02 0.18 1.52; H 0.44 -0.69 2.01; H 0.59 1.05 1.80; C -1.43 0.39 2.07; H -2.14 -0.47 1.72; H -1.93 1.27 1.62; Si -1.57 0.51 3.91; Cl -0.75 2.26 4.54; Cl -0.58 -1.00 4.83; Cl -3.52 0.47 4.48; O -2.97 -1.50 1.12; Si -2.54 -2.89 1.90; O -2.98 -2.90 3.45; Si -4.30 -3.07 4.41; H -3.92 -2.63 5.78; H -4.69 -4.50 4.45; H -5.43 -2.26 3.90; O -3.32 -4.06 1.09; Si -3.08 -4.91 -0.30; H -2.62 -3.99 -1.38; H -2.05 -5.95 -0.07; H -4.36 -5.54 -0.68; O -0.93 -3.08 1.82; Si 0.28 -3.83 2.63; H -0.17 -4.24 3.98; H 1.42 -2.89 2.75; H 0.70 -5.03 1.86"}], "lowest_complexes_found": [{"what": "the products' complex", "enthalpy_over_the_free_reactants_at_298_K_kJ_mol": {"ωB97M-V": -126.8, "PW6B95-D3(BJ)": -129.6, "PBE0-D3(BJ)": -129.5, "r²SCAN-D4": -128.9, "range": "2.8 kJ/mol, 2% of their mean size", "signs": "agree"}, "entropy_at_298_K_J_mol_K": -198.7, "parting": ["C–H 3.20 Å, order 0.00"], "forming": ["O–H 0.96 Å, order 0.90"], "charge_on_the_first_reactants_atoms_e": 0.25, "spin_on_them": 0.98}, {"what": "the reactants' complex", "enthalpy_over_the_free_reactants_at_298_K_kJ_mol": {"ωB97M-V": -26.8, "PW6B95-D3(BJ)": -31.7, "PBE0-D3(BJ)": -26.2, "r²SCAN-D4": -24.9, "range": "6.8 kJ/mol, 25% of their mean size", "signs": "agree"}, "entropy_at_298_K_J_mol_K": -206.2, "parting": ["C–H 1.10 Å, order 0.89"], "forming": ["O–H 2.96 Å, order 0.00"], "charge_on_the_first_reactants_atoms_e": 0.11, "spin_on_them": 0.04}]}], "rates": {"°C": [100, 200, 300, 400], "log10_rate_constant_cm3_per_molecule_and_s": {"ωB97M-V": [-15.0, -15.5, -15.8, -16.0], "PW6B95-D3(BJ)": [-13.2, -14.1, -14.6, -15.0], "PBE0-D3(BJ)": [-13.1, -14.0, -14.6, -14.9], "r²SCAN-D4": [-12.2, -13.3, -14.0, -14.4], "range": [2.8, 2.2, 1.8, 1.6]}, "ωB97M-V_log10_chance_per_collision": [-5.3, -5.9, -6.3, -6.5], "ωB97M-V_limited_at_300_°C_by": "a saddle", "ωB97M-V_tunnelling_factor_at_the_highest_saddle": [1.0, 1.0, 1.0, 1.0]}, "doubts": ["Some of these results are doubtful; see the notes after them."], "notes_on_the_results": {"doubts": ["Its highest saddle lies below the free reactants in electronic energy, where transition-state theory overstates the rate. No barrier was sought on the way into the complex before it."]}, "run_times": ["search over shapes, conformers and spins, with the learned potential OrbMol-v2, 4 runs (13 to 18 atoms): 21 to 70 s each on 4 vCPUs (AMD EPYC, Intel Xeon).", "ωB97X-D3(BJ) relaxations and vibrations, and single points in four functionals, in PySCF, 2 runs (13 to 14 atoms): 528 to 1,406 s each on 8 vCPUs (AMD EPYC).", "ωB97X-D3(BJ) relaxations and vibrations, and single points in four functionals, in PySCF, 2 runs (17 to 18 atoms): 841 to 2,027 s each on 16 vCPUs (AMD EPYC, Intel Xeon).", "search for a reaction's path, with the learned potential OrbMol-v2, 2 runs (31 atoms): 778 to 780 s each on 16 vCPUs (AMD EPYC, Intel Xeon).", "ωB97X-D3(BJ) saddle search and vibrations, and single points in four functionals, in PySCF (31 atoms): 9,378 s on 32 vCPUs (AMD EPYC).", "ωB97X-D3(BJ) relaxation of a complex, its vibrations, and single points in four functionals, in PySCF, 2 runs (31 atoms): 12,510 to 12,604 s each on 32 vCPUs (AMD EPYC).", "CCSD(T) in a triple-zeta basis, and MP2 in that and a quadruple-zeta one, in PySCF (14 atoms): 1,480 s on 16 vCPUs (Intel Xeon).", "CCSD(T) in a triple-zeta basis, and MP2 in that and a quadruple-zeta one, in PySCF, 3 runs (13 to 18 atoms): 2,773 to 15,304 s each on 32 vCPUs (AMD EPYC, Intel Xeon)."]}